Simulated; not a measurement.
{"property": "nucleation of a metal on a surface: a small cluster, flat against heaped", "metal": "Ru", "atoms": 2, "substrate": "bare α-Al₂O₃(0001)", "series": ["Ru clusters on bare α-Al₂O₃(0001), by the number of atoms", "Clusters of 2 atoms on bare α-Al₂O₃(0001), by the metal", "Clusters of 2 Ru atoms, by the substrate"], "slab": "The slab was cut from the bulk crystal, with 4 Al–O₃–Al layers, of which the lowest is held. Its back is bare and relaxed. Its cell has 140 atoms.", "method": "Plane-wave PAW DFT, with a dipole correction, a 2×2 k-mesh and 0.03 eV of Gaussian smearing, from which the energies are extrapolated to none. r²SCAN+rVV10 (cutoff 570 eV) chose the structures. PBEsol (510 eV) and rev-vdW-DF2 (510 eV) relaxed those again wherever they give a value, with no wider search. All are on r²SCAN+rVV10's lattice. HSE06+D3(BJ) (510 eV) gives single points on r²SCAN+rVV10's structures. In the DFT code each final energy had a search for lower electronic states with collinear spins, which doesn't try every magnetic order. There is no spin–orbit, zero-point or thermal term, and no vibrations were calculated. The free atom is in each method's lowest state, which needn't be the real atom's.", "search": "The learned potentials PET-MAD-S v1.6.0 and PET-OMat-S v1.0.0 (with D3) and a third one relaxed 350 random, grown and altered starts, and any that split or came within 4.3 Å of its periodic image was dropped. r²SCAN+rVV10 at 450 eV on a 1×1 k-mesh shifted off Γ began to relax 10 of their low structures, and went on with 6, of which 1 had the full settings. A potential also chose some of the relaxations' steps, but every structure here ends on DFT's own forces (at most 0.06 eV/Å, or 0.08 in the other relaxed methods).", "definitions": "A cluster is heaped if an atom sits on top of others, or stands over 1.2 Å above one and clearly further from the slab, so an upright one counts. Any other is called flat, and can be tilted, puckered or even three-dimensional. Either may be a saddle. One under which a bond of the slab has parted counts apart, as reacted. Reactions, alloying and defects weren't searched for. But for their difference, the energies are of the lower of flat and heaped, and a positive binding is a gain.", "known_errors": "This method missed our own marks against measurements. In r²SCAN+rVV10, dimers' binding on metals had a median error of 47% (0.09 eV; always guessing the measured median gives 34%), too strong in 6 of 14, with the right sign in 10 of 11 changes over 0.1 eV. Lone atoms' binding, nearly all on metals, had a median error of 26% (0.53 eV; always guessing the measured median gives 15%), too strong in 21 of 26, with the right sign in 48 of 62 changes over 0.1 eV. Whether the flat cluster of six is the lower gave the observed wetting in 50 of 59 pairs, and wrongly said 'wets' in 9 and 'does not wet' in 0, while guessing that metals alone are wetted gets 50. No nitride, silica or passivated face was among these. A search of twice the effort from another seed, on 25 random pairs of this sort, ended over 0.1 eV lower for 8 of 129 structures and as much higher for 1 (by at most 1.2 eV, or 11% of that one's binding against free atoms). It found 6 forms that the first hadn't, and missed 3. With a denser mesh (and a metal one layer thicker) or a wider sheet, the binding per atom of 12 clusters of four against free atoms moved by at most 0.09 eV (2%). Heaped less flat moved by at most 0.11 eV (10% of its mean size), but for one case whose new search missed the lowest heap, by 2.0 eV.", "note": "Its flat form's atoms differ in height by 1.5 Å, so that form isn't a level layer.", "energies_eV": {"binding per atom, against lone adatoms": {"r²SCAN+rVV10": 1.2, "PBEsol": 1.64, "rev-vdW-DF2": 1.48, "HSE06+D3(BJ)": 0.95}, "binding of the last atom, against a lone adatom": {"r²SCAN+rVV10": 2.4, "PBEsol": 3.27, "rev-vdW-DF2": 2.96, "HSE06+D3(BJ)": 1.9}, "energy per atom over the bulk metal": {"r²SCAN+rVV10": 3.63, "PBEsol": 3.93, "rev-vdW-DF2": 3.64}, "binding per atom, against free atoms": {"r²SCAN+rVV10": 3.04, "PBEsol": 3.84, "rev-vdW-DF2": 3.52, "HSE06+D3(BJ)": 2.6}}, "agreement_on_the_sign": {"binding per atom, against lone adatoms": "all 4 methods agree"}, "forms_not_found": {"heaped": "Of the heaped structures that r²SCAN+rVV10 followed, 2 became flat."}, "structures_in_r²SCAN+rVV10": {"surface_cell_ang": [[12.58, 0.0], [-6.29, 10.89]], "flat": {"shape": "a line", "raised_atoms": 0, "distances_between_neighbours_ang": [2.18], "each_atom's_nearest_in_the_slab_ang": ["Al 2.54", "O 2.04, O 2.20, O 2.22"], "heights_over_the_clean_slab's_highest_atom_but_H_ang": [2.84, 1.36], "largest_move_of_a_slab_atom_but_H_ang": 0.55, "bader_charge_e": -0.1, "atoms'_Hirshfeld_moments_muB": [1.8, 0.4], "moment_of_the_cell_muB": 2.0, "highest_filled_and_lowest_empty_level_on_the_mesh_from_the_vacuum_eV": [-4.43, -3.3], "binding_within_the_cluster_lifted_off_and_frozen_eV": 2.82, "binding_of_that_frozen_cluster_to_the_slab_eV": 3.26, "distance_to_its_periodic_image_ang": 11.1, "atoms_from_its_middle_ang": ["Ru -0.34 -0.72 0.74", "Ru 0.34 0.72 -0.74"], "nearest_slab_atoms_ang": ["O -0.55 -0.17 -2.34", "O 1.90 0.30 -2.24", "O 0.32 2.24 -2.35", "Al -0.34 -1.83 -1.55", "Al -1.22 2.79 -1.74", "Al 0.55 0.78 -3.61"]}}, "states_in_HSE06+D3(BJ)": {"flat": {"moment_of_the_cell_muB": 2.0, "highest_filled_and_lowest_empty_level_on_the_mesh_from_the_vacuum_eV": [-4.9, -2.71]}, "clean slab": {"band_edges_from_the_vacuum_on_a_3x3_mesh_through_Gamma_eV": [-7.36, -1.19]}}, "lone_adatom": {"binding_against_the_free_atom_eV": {"r²SCAN+rVV10": 1.84, "PBEsol": 2.2, "rev-vdW-DF2": 2.04, "HSE06+D3(BJ)": 1.65}, "in_r²SCAN+rVV10": {"each_atom's_nearest_in_the_slab_ang": ["O 2.20, O 2.38"], "heights_over_the_clean_slab's_highest_atom_but_H_ang": [1.67], "largest_move_of_a_slab_atom_but_H_ang": 0.42, "bader_charge_e": 0.02, "atoms'_Hirshfeld_moments_muB": [3.6], "moment_of_the_cell_muB": 4.0, "highest_filled_and_lowest_empty_level_on_the_mesh_from_the_vacuum_eV": [-4.39, -3.46]}}, "free_atom's_unpaired_electrons": {"r²SCAN+rVV10": 4.0, "PBEsol": 4.0, "rev-vdW-DF2": 4.0, "HSE06+D3(BJ)": 4.0}, "bulk_metal_cohesive_energy_eV": {"r²SCAN+rVV10": 6.67, "PBEsol": 7.77, "rev-vdW-DF2": 7.16}, "clean_slab_in_r²SCAN+rVV10": {"band_edges_from_the_vacuum_on_a_3x3_mesh_through_Gamma_eV": [-6.64, -1.28]}, "run_times": ["relaxations with a learned potential, and not DFT, 4 runs (141 to 142 atoms): 1 to 13 s each on one shared H100.", "search for a cluster's structures on the learned potential PET-MAD-S v1.6.0, 2 runs (141 to 142 atoms): 419 to 677 s each on 8 vCPUs (AMD EPYC, Intel Xeon).", "search for a cluster's structures on the learned potential PET-OMat-S v1.0.0, 2 runs (141 to 142 atoms): 405 to 935 s each on 8 vCPUs (AMD EPYC).", "r²SCAN+rVV10 points of a first look at a cluster, in the DFT code, 5 runs (141 to 142 atoms): 167 to 322 s each on 8 vCPUs (AMD EPYC).", "r²SCAN+rVV10 points of a first look at a cluster (first steps chosen on PET-MAD-S v1.6.0, corrected to them), in the DFT code, 6 runs (141 to 142 atoms): 230 to 445 s each on 8 vCPUs (AMD EPYC).", "r²SCAN+rVV10 points of a first look at a cluster (first steps chosen on PET-OMat-S v1.0.0, corrected to them), in the DFT code, 6 runs (141 to 142 atoms): 179 to 304 s each on 8 vCPUs (AMD EPYC).", "r²SCAN+rVV10 points that relax a cluster (first steps chosen on PET-OMat-S v1.0.0, corrected to them), in the DFT code, 5 runs (141 to 142 atoms): 165 to 530 s each on 8 vCPUs (AMD EPYC).", "r²SCAN+rVV10 points that relax a cluster (first steps chosen on PET-MAD-S v1.6.0, corrected to them), in the DFT code, 3 runs (142 atoms): 220 to 526 s each on 8 vCPUs (AMD EPYC).", "r²SCAN+rVV10 points that relax a cluster, in the DFT code, 2 runs (141 to 142 atoms): 160 to 299 s each on 8 vCPUs (AMD EPYC).", "r²SCAN+rVV10 points that relax a cluster, with the search for lower states (first steps chosen on PET-OMat-S v1.0.0, corrected to them), in the DFT code, 2 runs (141 to 142 atoms): 813 to 964 s each on 16 vCPUs (AMD EPYC).", "PBEsol points that relax a cluster, with the search for lower states (first steps chosen on PET-OMat-S v1.0.0, corrected to them), in the DFT code (142 atoms): 376 s on 16 vCPUs (AMD EPYC).", "rev-vdW-DF2 points that relax a cluster, with the search for lower states (first steps chosen on PET-OMat-S v1.0.0, corrected to them), in the DFT code (142 atoms): 368 s on 16 vCPUs (AMD EPYC).", "HSE06+D3(BJ) single point of a cluster on its slab, with the search for lower states, in the DFT code, 2 runs (141 to 142 atoms): 79 to 104 s each on one H200.", "r²SCAN+rVV10 single points of a cluster lifted off its slab, with the search for lower states, in the DFT code (2 atoms): 265 s on 8 vCPUs (AMD EPYC).", "r²SCAN+rVV10 relaxation of a clean slab (140 atoms): 141 s on 16 vCPUs (AMD EPYC).", "test of whether clusters break a slab's bonds, on the learned potential PET-MAD-S v1.6.0 (144 atoms): 395 s on 4 vCPUs (AMD EPYC).", "test of whether clusters break a slab's bonds, on the learned potential PET-OMat-S v1.0.0 (144 atoms): 311 s on 4 vCPUs (AMD EPYC).", "drawing of a cluster's random starts, 14 runs (141 to 146 atoms): 2 to 3 s each on 4 vCPUs (AMD EPYC).", "r²SCAN+rVV10 points that relax a cluster, with the search for lower states, in the DFT code (141 atoms): 518 s on 16 vCPUs (AMD EPYC).", "PBEsol relaxation of a clean slab, 2 runs (140 atoms): 16 to 102 s each on 16 vCPUs (AMD EPYC).", "PBEsol points that relax a cluster, with the search for lower states, in the DFT code (141 atoms): 346 s on 16 vCPUs (AMD EPYC).", "rev-vdW-DF2 relaxation of a clean slab, 2 runs (140 atoms): 31 to 101 s each on 16 vCPUs (AMD EPYC).", "rev-vdW-DF2 points that relax a cluster, with the search for lower states, in the DFT code (141 atoms): 440 s on 16 vCPUs (AMD EPYC).", "r²SCAN+rVV10 single point of a clean slab, with the search for lower states, in the DFT code (140 atoms): 116 s on 16 vCPUs (AMD EPYC).", "r²SCAN+rVV10 states of a free atom in the DFT code (1 atoms): 60 s on 8 vCPUs (AMD EPYC).", "r²SCAN+rVV10 relaxation of a bulk metal in the DFT code (2 atoms): 21 s on 8 vCPUs (AMD EPYC).", "r²SCAN+rVV10 single point of a clean slab, for its band edges, in the DFT code (140 atoms): 9 s on one H200.", "PBEsol single point of a clean slab, with the search for lower states, in the DFT code (140 atoms): 68 s on 16 vCPUs (AMD EPYC).", "PBEsol states of a free atom in the DFT code (1 atoms): 14 s on 8 vCPUs (AMD EPYC).", "PBEsol relaxation of a bulk metal in the DFT code (2 atoms): 10 s on 8 vCPUs (AMD EPYC).", "rev-vdW-DF2 single point of a clean slab, with the search for lower states, in the DFT code (140 atoms): 81 s on 16 vCPUs (AMD EPYC).", "rev-vdW-DF2 states of a free atom in the DFT code (1 atoms): 30 s on 8 vCPUs (AMD EPYC).", "rev-vdW-DF2 relaxation of a bulk metal in the DFT code (2 atoms): 11 s on 8 vCPUs (AMD EPYC).", "HSE06+D3(BJ) single point of a clean slab, with the search for lower states, in the DFT code (140 atoms): 42 s on one H200.", "HSE06+D3(BJ) states of a free atom in the DFT code (1 atoms): 48 s on 8 vCPUs (AMD EPYC).", "HSE06+D3(BJ) single point of a clean slab, for its band edges, in the DFT code (140 atoms): 13 s on one H200."]}